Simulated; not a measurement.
{"material": "amorphous Si₇₈Sr₂₂ oxynitride with 18% N", "family": "silicate, aluminate and oxynitride glasses", "design": {"Al": 0, "Mg": 0, "Sr": 22, "La": 0, "Y": 0, "Sc": 0, "Ta": 0, "Ti": 0, "nitrogen": 18}, "nominal_atomic_percent": {"Si": 29.62, "Sr": 8.36, "O": 50.86, "N": 11.16}, "method": "One small cell of this glass, which a learned potential quenched from the melt. r²SCAN in the DFT code relaxed the atoms without spin, in a cell whose volume the potential had set, and HSE06 was run on the result. A gap lies between a cell's highest filled and lowest empty levels at Γ, so tail and defect states count. The formation energy is from the elements' crystals and O₂ and N₂ molecules, with no correction. The quench is many orders of magnitude faster than any real melt's, and the glass has no hydrogen or pores, so a deposited film may be denser or lighter. This composition may crystallise, unmix or lose nitrogen when it is really melted.", "check_against_measurements": "None of these values has been checked against measurements.", "atoms_in_the_cell": {"N": 8, "O": 40, "Si": 23, "Sr": 6}, "shows_crystalline_order": false, "formation_energy_ev_per_atom": -2.661, "r2scan_gap_ev": 3.79, "hse06_gap_ev": 4.716, "relaxation": {"converged": true, "steps": 7, "energy_change_ev": -0.121, "largest_force_left_ev_per_angstrom": 0.042}, "structure_from_the_learned_potential": {"cubic_cell_side_angstrom": 10.316, "positions_angstrom": {"N": [[1.78, 9.533, 0.498], [4.705, 3.389, 2.81], [2.863, 7.625, 6.319], [3.227, 5.674, 3.889], [0.899, 0.847, 8.713], [3.666, 8.496, 3.769], [9.737, 3.909, 2.519], [1.645, 6.009, 8.557]], "O": [[5.009, 0.287, 7.2], [6.534, 6.54, 9.189], [5.241, 6.653, 2.329], [2.693, 0.126, 5.436], [9.565, 9.367, 9.895], [7.332, 3.2, 3.773], [9.212, 10.124, 4.536], [7.417, 5.405, 2.333], [0.767, 1.792, 6.117], [2.063, 3.959, 2.162], [5.558, 1.558, 4.801], [2.633, 2.777, 4.463], [8.742, 5.347, 4.532], [6.197, 1.218, 2.303], [0.523, 4.475, 0.135], [6.97, 2.082, 6.918], [3.003, 7.264, 1.386], [6.652, 6.829, 4.518], [1.683, 3.32, 8.02], [0.304, 7.108, 0.472], [3.287, 8.061, 9.007], [1.1, 0.826, 3.587], [0.844, 8.5, 8.005], [3.884, 4.284, 9.104], [7.23, 1.525, 9.441], [6.996, 9.827, 5.884], [9.356, 2.648, 7.934], [9.191, 5.909, 8.895], [3.285, 4.995, 6.662], [8.76, 7.823, 5.713], [0.681, 1.932, 0.918], [1.054, 8.646, 4.459], [9.188, 9.961, 7.25], [7.454, 5.895, 6.854], [7.279, 4.034, 8.737], [1.012, 5.789, 5.399], [7.551, 8.083, 2.27], [3.135, 1.468, 0.159], [4.607, 9.306, 0.583], [10.097, 9.116, 2.219]], "Si": [[1.826, 1.456, 4.955], [6.775, 6.862, 2.859], [7.779, 2.5, 8.305], [7.635, 5.63, 8.473], [3.226, 3.917, 3.35], [0.284, 8.733, 0.708], [8.566, 9.43, 5.844], [5.954, 2.393, 3.387], [0.584, 2.196, 7.692], [8.339, 4.336, 3.234], [3.237, 8.544, 0.304], [2.65, 4.635, 8.15], [2.571, 5.959, 5.535], [2.127, 7.536, 7.917], [6.091, 0.885, 6.184], [1.644, 0.951, 10.302], [7.949, 6.437, 5.431], [0.615, 3.495, 1.468], [2.636, 8.822, 5.022], [0.193, 9.776, 3.653], [10.273, 9.769, 8.432], [3.765, 7.085, 2.909], [0.315, 5.858, 9.656]], "Sr": [[4.728, 1.957, 8.889], [3.855, 0.513, 2.411], [5.38, 8.11, 7.467], [7.091, 9.927, 0.816], [0.481, 6.208, 3.164], [5.437, 4.91, 0.562]]}}, "structure_relaxed_by_dft": {"cubic_cell_side_angstrom": 10.316, "positions_angstrom": {"N": [[1.787, 9.552, 0.464], [4.687, 3.385, 2.84], [2.85, 7.627, 6.322], [3.175, 5.695, 3.895], [0.882, 0.864, 8.697], [3.691, 8.528, 3.784], [9.709, 3.908, 2.48], [1.652, 6.007, 8.555]], "O": [[5.025, 0.268, 7.182], [6.54, 6.532, 9.158], [5.227, 6.687, 2.333], [2.681, 0.148, 5.43], [9.559, 9.367, 9.895], [7.332, 3.187, 3.787], [9.216, 10.097, 4.518], [7.372, 5.389, 2.34], [0.738, 1.797, 6.103], [2.043, 3.937, 2.185], [5.541, 1.545, 4.801], [2.614, 2.784, 4.48], [8.756, 5.346, 4.499], [6.17, 1.246, 2.303], [0.553, 4.48, 0.133], [6.973, 2.073, 6.918], [3.006, 7.303, 1.409], [6.629, 6.78, 4.542], [1.688, 3.324, 7.996], [0.317, 7.115, 0.468], [3.304, 8.05, 9.017], [1.089, 0.83, 3.58], [0.857, 8.504, 8.025], [3.875, 4.272, 9.117], [7.274, 1.499, 9.435], [7.015, 9.832, 5.871], [9.358, 2.685, 7.923], [9.187, 5.893, 8.922], [3.295, 5.016, 6.671], [8.74, 7.799, 5.708], [0.687, 1.931, 0.894], [1.072, 8.642, 4.444], [9.192, 9.93, 7.241], [7.482, 5.855, 6.85], [7.271, 4.019, 8.746], [0.997, 5.767, 5.455], [7.535, 8.078, 2.328], [3.137, 1.484, 0.12], [4.615, 9.339, 0.589], [10.127, 9.115, 2.206]], "Si": [[1.805, 1.466, 4.945], [6.762, 6.843, 2.882], [7.785, 2.49, 8.299], [7.642, 5.607, 8.467], [3.213, 3.923, 3.362], [0.299, 8.734, 0.692], [8.569, 9.404, 5.823], [5.949, 2.405, 3.407], [0.57, 2.219, 7.672], [8.32, 4.323, 3.216], [3.255, 8.562, 0.313], [2.66, 4.63, 8.15], [2.546, 5.962, 5.552], [2.135, 7.537, 7.932], [6.105, 0.888, 6.172], [1.655, 0.969, 10.275], [7.949, 6.401, 5.419], [0.606, 3.484, 1.46], [2.643, 8.843, 5.03], [0.211, 9.768, 3.645], [10.271, 9.772, 8.435], [3.762, 7.099, 2.936], [0.321, 5.856, 9.654]], "Sr": [[4.764, 1.935, 8.882], [3.848, 0.555, 2.408], [5.391, 8.103, 7.411], [7.145, 9.968, 0.897], [0.51, 6.156, 3.216], [5.406, 4.959, 0.543]]}}, "run_times": ["a learned potential's quench at 7 K/ps in LAMMPS, 4 melts to a run, 4 runs (395 to 398 atoms): 3,407 to 3,484 s each on 4 vCPUs (AMD EPYC).", "a learned potential's quench of 6 small cells in LAMMPS (84 atoms): 216 s on 4 vCPUs (AMD EPYC).", "r²SCAN relaxation, 6 runs (77 to 84 atoms): 22 to 93 s each on 16 vCPUs (AMD EPYC, Intel Xeon).", "r²SCAN single point, 6 runs (77 to 84 atoms): 6 to 8 s each on 16 vCPUs (AMD EPYC, Intel Xeon).", "HSE06 single point, 6 runs (77 to 84 atoms): 11 to 15 s each on 16 vCPUs (AMD EPYC)."]}